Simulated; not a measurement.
{"material": "Fm-3m Fe₃Si(111) on P-6m2 InSe(0001)", "family": "metals on semiconductors and insulators", "design": {"substrate": "InSe P-6m2", "film": "Fe3Si", "fit": 1}, "method": "One abrupt interface between two stoichiometric slabs in vacuum, at 0 K, with the film strained to the substrate. Indices are on the axes of each space group's standard setting. Each crystal was relaxed beforehand in r²SCAN+rVV10 in VASP. The learned potential PET-MAD ranked its faces and endings, and with D3 chose the arrangement, and but for magnetic metals and some other magnets set the film's thinning and inner displacements and each slab's far face, which DFT holds as they are. r²SCAN+rVV10 in our DFT code (PAW, 480 eV, dipole correction) relaxed up to 6 Å on each side of the interface, and the same atoms of each slab alone, for up to three pairs of endings. The values are those of the pair with the highest work of separation less the cost of its two cuts, which is the potential's less what the bare slabs gain in DFT. Band edges are those of the unstrained bulk crystals in HSE06, plus any spin–orbit shift from r²SCAN in VASP, lined up by the atoms' potentials in each slab's middle, and followed to the interface along any field there.", "check_against_measurements": {"summary": "The barriers were compared with published measurements on 249 pairs, whatever face was measured and with a pair's two barriers related by its measured gap, and were 0.45 eV off for electrons and 0.53 for holes (root mean square), with the largest misses on wide gaps. Their differences between two substrates under one metal beat predicting none, though for electrons only narrowly without the gaps of over 5 eV, but those between two metals on one substrate didn't: they were 0.44 eV off against 0.38, though 70% of those measured at 0.2 eV or more had the right sign. The works were compared with those of 62 pairs, mostly from liquid drops on ceramics or glass and then raised by 28% (the median by which the solid metals' calculated surface energies exceed their liquids' measured surface tensions), and were 0.76 J/m² too high on average, most of all on nitrides, SiC and diamond, and their differences were worse than predicting none (1.04 against 0.54 J/m²). The dipole is unchecked. Where two metals' barriers were calculated to differ by 0.65 eV or more, the measured difference was typically a third of that, so a ranking of metals is the calculation's, and may not hold in real contacts. The 25 electron barriers that were calculated at 0.6 eV or less, with 1.5 eV or more for holes, were 0.5 eV too low on average. About a fifth of the library was added after this comparison: most of its magnets, ordered alloys and semimetals, every crystal of over 24 atoms, and those with Pr, Nd or a noble gas. Eleven electron barriers with those metals, seven of them Cr's, were then 0.77 eV off, or 0.43 without Cr on BN, which was 2.2 eV too low. Three more were stopped unfinished.", "properties": {"electron barrier": {"bar": "missed, with an error in a change of substrate of 0.63 eV, against a bar of 0.40 and 1.31 for predicting no change", "least_change_taken_as_resolved": "0.65 eV"}, "hole barrier": {"bar": "missed, with an error in a change of substrate of 0.80 eV, against a bar of 0.40 and 1.71 for predicting no change", "least_change_taken_as_resolved": "0.8 eV"}}, "failed": {"a barrier's change between two metals on one substrate": "an error of 0.44 eV, against a bar of 0.40 and 0.38 for predicting no change", "work of separation": "an error in a change of 1.04 J/m², against a bar of 0.45 and 0.54 for predicting no change"}}, "known_limit": "Against measurements of liquid metals on crystals with a gap, this method's works of separation did worse than predicting no change. They are those of ideal, clean faces, and can be many times the measured ones, above all on diamond, SiC and nitrides.", "warnings": ["r²SCAN often makes a magnetic metal's moments too large, as it may Fe₃Si's.", "Nothing tests how far the two crystals would react in time, or whether this interface could be grown. Other faces, endings or oxygen contents can give very different values."], "caution": "Some of these results are doubtful; see the notes after them.", "substrate": {"formula": "InSe", "space_group": "P-6m2", "lattice_lengths_A": [4.026, 4.026, 16.891], "face": "(0001)", "cells_in_the_ending": 1, "outer_planes_before_relaxing": "Se, In at 1.3 Å", "on_the_relaxed_bare_face": "each element's outermost atom lies at a depth of 0.0 Å for Se and 1.3 Å for In", "hse06_gap_eV": 1.1, "r2scan_rvv10_gap_without_spin_orbit_coupling_eV": 0.79, "spin_orbit_coupling_included": true, "bare_ionisation_energy_eV": 5.65, "bare_electron_affinity_eV": 4.55}, "film": {"formula": "Fe3Si", "space_group": "Fm-3m", "lattice_lengths_A": [5.609, 5.609, 5.609], "face": "(111)", "cells_in_the_ending": 1, "outer_planes_before_relaxing": "Fe, Fe at 0.8 Å, Fe at 1.6 Å, Si at 2.4 Å", "on_the_relaxed_bare_face": "each element's outermost atom lies at a depth of 0.0 Å for Fe and 2.4 Å for Si", "note": "The lattice lengths are the unstrained crystal's, and the bare levels the strained film's.", "bare_work_function_eV": 3.82}, "fit": "1 cell of Fe₃Si(111) on 1 of InSe(0001), with [1-10] along [11-20], in 14.0 Å² and 32 atoms; the film is strained by +1.5% and +1.5% in the plane and −1.7% along its normal", "values": {"electron_barrier_eV": 0.83, "hole_barrier_eV": 0.27, "work_of_separation_J_per_m2": 1.75, "shortest_distance_across_A": 2.38, "interface_dipole_eV": -1.56}, "standard_errors": {"work_of_separation_J_per_m2": 0.07, "electron_barrier_eV": 0.07, "hole_barrier_eV": 0.07, "interface_dipole_eV": 0.19}, "definitions": {"electron_barrier_eV": "The substrate's conduction edge less the Fermi level.", "hole_barrier_eV": "The Fermi level less the substrate's valence edge.", "work_of_separation_J_per_m2": "The energy to part the interface into two relaxed slabs, with the film still strained.", "shortest_distance_across_A": "The shortest distance between an atom of the substrate and one of the film.", "interface_dipole_eV": "How far joining raises the film's levels against the substrate's, from where a common vacuum level puts them.", "standard_errors": "Rough allowances for tied endings, a field in a slab, charge in r²SCAN's bands or a semimetal's gap on the k-mesh. They aren't statistical, and leave out the method's own error."}, "search": ["the learned potential PET-MAD, with D3's dispersion, relaxed 48 placings of 3 pairs of endings, and has a work of separation of 2.24 J/m² for this one", "InSe ends, before relaxing and in one cell of its face, in Se, In at 1.3 Å", "Fe₃Si ends, before relaxing and in one cell of its face, in Fe, Fe at 0.8 Å, Fe at 1.6 Å, Si at 2.4 Å", "the potential has no spin, and was given Cr in place of Fe", "in the search, magnetic Fe₃Si kept its bulk's structure throughout"], "other_endings": ["in the same DFT with Fe₃Si ending in Fe, Fe at 0.8 Å, Si at 1.6 Å, Fe at 2.4 Å, which ranks 0.02 J/m² behind: electron barrier 0.98 eV, hole barrier 0.13 eV, dipole −1.18 eV and work of separation 1.88 J/m², with a bare work function of 4.35 eV for Fe₃Si and Fe–Se nearest across (its joined cell's furthest atom, of In, moved 2.40 Å; less sure, for charge in r²SCAN's own bands and a rearranged joined cell)", "another pair of endings ties with the first, in this ranking or in the potential's alone, so its values could have come first"], "bonding": "shortest distance across 2.38 Å (Fe–Se, the film's atom first); contacts within 1.17 times their covalent radii and 0.7 Å of both atoms' shortest: Fe–Se 28.5 per nm² at 2.38–2.68 Å", "magnetism": ["bulk Fe₃Si is ferromagnetic, with 2.1 to 2.6 µB on Fe and 6.5 µB for each formula unit, which came lowest from 10 collinear starts in VASP's r²SCAN before it was relaxed, by 89 meV for each magnetic atom; longer and non-collinear orders weren't tried, and the real crystal's may differ", "in our DFT code's spheres, which differ from VASP's, its magnetic atoms nearest the interface have 3.2 µB on Fe, against 3.1 µB on Fe at the bare face; inside the slab they have 2.2 µB on Fe", "with spins started as in the bulk, the joined cell has 28.9 µB, and its parts 28.4"], "moments_of_the_structures_atoms_bohr_magnetons": [0.0, 0.0, 0.0, 0.0, 0.0, 0.0, 0.0, 0.0, 0.0, 0.0, 0.0, 0.0, 0.01, 0.01, -0.0, 0.06, -0.13, 2.41, 2.72, 2.22, -0.09, 2.26, 2.66, 2.2, -0.09, 2.21, 2.69, 2.25, -0.06, 2.64, 2.64, 3.17], "structure": {"cell_A": [[4.026, 0.0, 0.0], [-2.013, 3.487, 0.0], [0.0, 0.0, 57.6]], "symbols": "Se In In Se Se In In Se Se In In Se Se In In Se Si Fe Fe Fe Si Fe Fe Fe Si Fe Fe Fe Si Fe Fe Fe", "substrate_atoms": 16, "positions_from_the_learned_potential_A": [[0.0, 0.01, 6.75], [0.0, 2.33, 8.02], [0.0, 2.32, 10.81], [0.0, 0.0, 12.08], [2.01, 1.16, 15.2], [0.0, 0.0, 16.47], [0.0, 0.0, 19.26], [2.01, 1.16, 20.53], [0.0, 0.0, 23.65], [0.0, 2.32, 24.92], [0.0, 2.32, 27.7], [0.0, 0.0, 28.97], [2.01, 1.16, 32.09], [-2.01, 3.48, 33.4], [0.14, 2.25, 35.6], [2.0, 1.18, 37.43], [-0.62, 2.68, 50.85], [3.41, 0.35, 50.05], [1.4, 1.52, 49.26], [-0.62, 2.68, 48.46], [3.41, 0.35, 47.66], [1.4, 1.52, 46.87], [-0.62, 2.68, 46.07], [3.41, 0.35, 45.28], [1.4, 1.52, 44.48], [-0.62, 2.68, 43.68], [3.41, 0.35, 42.89], [1.4, 1.52, 42.09], [-0.62, 2.68, 41.3], [3.41, 0.35, 40.5], [1.4, 1.52, 39.7], [-0.62, 2.68, 38.91]], "relaxed_positions_A": [[0.0, 0.01, 6.75], [0.0, 2.33, 8.02], [0.0, 2.32, 10.81], [0.0, 0.0, 12.08], [2.01, 1.16, 15.2], [0.0, 0.0, 16.47], [0.0, 0.0, 19.26], [2.01, 1.16, 20.53], [0.0, 0.0, 23.65], [0.0, 2.32, 24.92], [0.0, 2.32, 27.7], [0.0, 0.0, 28.97], [2.01, 1.16, 32.09], [-2.01, 3.49, 33.4], [-0.04, 2.35, 35.54], [1.98, 1.18, 37.49], [-0.04, 2.35, 51.01], [3.98, 0.02, 50.21], [1.97, 1.19, 49.41], [-0.04, 2.35, 48.62], [3.98, 0.02, 47.82], [1.97, 1.19, 47.03], [-0.04, 2.35, 46.23], [3.98, 0.02, 45.43], [1.97, 1.19, 44.64], [-0.04, 2.35, 43.82], [3.98, 0.02, 43.03], [1.97, 1.19, 42.23], [-0.04, 2.35, 41.41], [3.98, 0.03, 40.54], [1.98, 1.18, 39.87], [-0.03, 2.34, 38.83]], "largest_force_eV_per_A": 0.064}, "notes_on_the_results": {"warnings": ["The joined cell has rearranged, moving an atom of In in InSe by 2.4 Å, and another search could end elsewhere."]}, "run_times": ["structure search with the learned potential PET-MAD and D3 (32 atoms): 104 s on 16 vCPUs (Intel Xeon).", "r²SCAN+rVV10 potentials and edges of a bulk crystal in our DFT code (8 atoms): 7 s on 16 vCPUs (AMD EPYC).", "HSE06 band edges of a bulk crystal in our DFT code (8 atoms): 10 s on 16 vCPUs (AMD EPYC).", "r²SCAN+rVV10 relaxation of a slab in our DFT code, 5 runs (16 to 32 atoms): 44 to 707 s each on 16 vCPUs (AMD EPYC, Intel Xeon).", "r²SCAN+rVV10 single point of a slab in our DFT code, 5 runs (16 to 32 atoms): 30 to 263 s each on 16 vCPUs (Intel Xeon)."]}